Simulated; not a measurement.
{"material": "Pm-3m TiIr₃(110) on F-43m BAs(110)", "family": "metals on semiconductors and insulators", "design": {"substrate": "BAs", "film": "TiIr3", "fit": 1}, "method": "One abrupt interface between two stoichiometric slabs in vacuum, at 0 K, with the film strained to the substrate. Indices are on the axes of each space group's standard setting. Each crystal was relaxed beforehand in r²SCAN+rVV10 in VASP. The learned potential PET-MAD ranked its faces and endings, and with D3 chose the arrangement, and but for magnetic metals and some other magnets set the film's thinning and inner displacements and each slab's far face, which DFT holds as they are. r²SCAN+rVV10 in our DFT code (PAW, 480 eV, dipole correction) relaxed up to 6 Å on each side of the interface, and the same atoms of each slab alone, for up to three pairs of endings. The values are those of the pair with the highest work of separation less the cost of its two cuts, which is the potential's less what the bare slabs gain in DFT. Band edges are those of the unstrained bulk crystals in HSE06, plus any spin–orbit shift from r²SCAN in VASP, lined up by the atoms' potentials in each slab's middle, and followed to the interface along any field there.", "check_against_measurements": {"summary": "The barriers were compared with published measurements on 249 pairs, whatever face was measured and with a pair's two barriers related by its measured gap, and were 0.45 eV off for electrons and 0.53 for holes (root mean square), with the largest misses on wide gaps. Their differences between two substrates under one metal beat predicting none, though for electrons only narrowly without the gaps of over 5 eV, but those between two metals on one substrate didn't: they were 0.44 eV off against 0.38, though 70% of those measured at 0.2 eV or more had the right sign. The works were compared with those of 62 pairs, mostly from liquid drops on ceramics or glass and then raised by 28% (the median by which the solid metals' calculated surface energies exceed their liquids' measured surface tensions), and were 0.76 J/m² too high on average, most of all on nitrides, SiC and diamond, and their differences were worse than predicting none (1.04 against 0.54 J/m²). The dipole is unchecked. Where two metals' barriers were calculated to differ by 0.65 eV or more, the measured difference was typically a third of that, so a ranking of metals is the calculation's, and may not hold in real contacts. The 25 electron barriers that were calculated at 0.6 eV or less, with 1.5 eV or more for holes, were 0.5 eV too low on average. About a fifth of the library was added after this comparison: most of its magnets, ordered alloys and semimetals, every crystal of over 24 atoms, and those with Pr, Nd or a noble gas. Eleven electron barriers with those metals, seven of them Cr's, were then 0.77 eV off, or 0.43 without Cr on BN, which was 2.2 eV too low. Three more were stopped unfinished.", "properties": {"electron barrier": {"bar": "missed, with an error in a change of substrate of 0.63 eV, against a bar of 0.40 and 1.31 for predicting no change", "least_change_taken_as_resolved": "0.65 eV"}, "hole barrier": {"bar": "missed, with an error in a change of substrate of 0.80 eV, against a bar of 0.40 and 1.71 for predicting no change", "least_change_taken_as_resolved": "0.8 eV"}}, "failed": {"a barrier's change between two metals on one substrate": "an error of 0.44 eV, against a bar of 0.40 and 0.38 for predicting no change", "work of separation": "an error in a change of 1.04 J/m², against a bar of 0.45 and 0.54 for predicting no change"}}, "known_limit": "Against measurements of liquid metals on crystals with a gap, this method's works of separation did worse than predicting no change. They are those of ideal, clean faces, and can be many times the measured ones, above all on diamond, SiC and nitrides. Our DFT code often warns that a k-mesh, which is shifted off Γ, lacks the crystal's symmetry. For 107 bulk crystals with that warning, the HSE06 gaps were within 0.1 eV of VASP's. Its effect on the slabs is untested.", "warnings": ["Nothing tests how far the two crystals would react in time, or whether this interface could be grown. Other faces, endings or oxygen contents can give very different values."], "caution": "Some of these results are doubtful; see the notes after them.", "substrate": {"formula": "BAs", "space_group": "F-43m", "lattice_lengths_A": [4.78, 4.78, 4.78], "face": "(110)", "cells_in_the_ending": 1, "outer_planes_before_relaxing": "BAs, BAs at 1.7 Å", "on_the_relaxed_bare_face": "each element's outermost atom lies at a depth of 0.0 Å for As and 0.5 Å for B", "hse06_gap_eV": 1.75, "r2scan_rvv10_gap_without_spin_orbit_coupling_eV": 1.34, "spin_orbit_coupling_included": true, "bare_ionisation_energy_eV": 5.45, "bare_electron_affinity_eV": 3.69}, "film": {"formula": "TiIr3", "space_group": "Pm-3m", "lattice_lengths_A": [3.841, 3.841, 3.841], "face": "(110)", "cells_in_the_ending": 1, "outer_planes_before_relaxing": "Ir₂, TiIr at 1.4 Å, Ir₂ at 2.7 Å", "on_the_relaxed_bare_face": "each element's outermost atom lies at a depth of 0.0 Å for Ir and 1.2 Å for Ti", "note": "The lattice lengths are the unstrained crystal's, and the bare levels the strained film's.", "bare_work_function_eV": 4.75}, "fit": "3 cells of TiIr₃(110) on 4 of BAs(110), with [1-11] along [1-10], in 64.6 Å² and 172 atoms; the film is strained by +1.6% and +1.6% in the plane and −0.6% along its normal", "values": {"electron_barrier_eV": 1.45, "hole_barrier_eV": 0.3, "work_of_separation_J_per_m2": 4.03, "shortest_distance_across_A": 2.06, "interface_dipole_eV": -0.39}, "standard_errors": {}, "definitions": {"electron_barrier_eV": "The substrate's conduction edge less the Fermi level.", "hole_barrier_eV": "The Fermi level less the substrate's valence edge.", "work_of_separation_J_per_m2": "The energy to part the interface into two relaxed slabs, with the film still strained.", "shortest_distance_across_A": "The shortest distance between an atom of the substrate and one of the film.", "interface_dipole_eV": "How far joining raises the film's levels against the substrate's, from where a common vacuum level puts them."}, "search": ["the learned potential PET-MAD, with D3's dispersion, relaxed 32 placings of 2 pairs of endings, and has a work of separation of 4.20 J/m² for this one", "BAs ends, before relaxing and in one cell of its face, in BAs, BAs at 1.7 Å", "TiIr₃ ends, before relaxing and in one cell of its face, in Ir₂, TiIr at 1.4 Å, Ir₂ at 2.7 Å"], "other_endings": ["in the same DFT with TiIr₃ ending in TiIr, Ir₂ at 1.4 Å, TiIr at 2.7 Å, which ranks 1.52 J/m² behind: electron barrier 1.29 eV, hole barrier 0.47 eV, dipole −0.67 eV and work of separation 2.51 J/m², with a bare work function of 4.31 eV for TiIr₃ and Ir–B nearest across (its joined cell's furthest atom, of B, moved 0.37 Å; less sure, for states deep in a bare slab's gap)"], "bonding": "shortest distance across 2.06 Å (Ir–B, the film's atom first); contacts within 1.17 times their covalent radii and 0.7 Å of both atoms' shortest: Ir–B 13.9 per nm² at 2.06–2.22 Å, Ir–As 17.0 per nm² at 2.36–2.67 Å, Ti–As 1.5 per nm² at 2.67 Å", "structure": {"cell_A": [[6.761, 0.0, 0.0], [0.0, 9.561, 0.0], [0.0, 0.0, 50.4]], "symbols": "B As B As B As B As B As B As B As B As B As B As B As B As B As B As B As B As B As B As B As B As B As B As B As B As B As B As B As B As B As B As B As B As B As B As B As B As B As B As B As B As B As B As B As B As B As B As B As B As B As B As B As B As B As B As B As B As Ti Ir Ir Ir Ti Ir Ir Ir Ti Ir Ir Ir Ti Ir Ir Ir Ti Ir Ir Ir Ti Ir Ir Ir Ti Ir Ir Ir Ti Ir Ir Ir Ti Ir Ir Ir Ti Ir Ir Ir Ti Ir Ir Ir Ti Ir Ir Ir Ti Ir Ir Ir Ti Ir Ir Ir Ti Ir Ir Ir", "substrate_atoms": 112, "positions_from_the_learned_potential_A": [[1.69, 2.12, 7.94], [6.76, 1.12, 7.41], [6.76, 4.78, 9.24], [1.69, 3.61, 9.26], [1.69, 2.38, 10.96], [0.0, 1.19, 10.94], [0.0, 0.0, 12.63], [1.69, 3.59, 12.63], [1.69, 2.39, 14.32], [0.0, 1.2, 14.32], [0.0, 0.0, 16.01], [1.69, 3.59, 16.01], [1.69, 2.39, 17.7], [0.0, 1.2, 17.7], [0.0, 4.78, 19.39], [1.69, 3.59, 19.39], [1.69, 2.39, 21.08], [0.0, 1.2, 21.08], [0.0, 0.0, 22.77], [1.69, 3.59, 22.77], [1.69, 2.39, 24.46], [0.0, 1.2, 24.46], [0.0, 9.53, 26.11], [1.7, 3.57, 26.19], [1.68, 2.32, 27.85], [6.75, 1.16, 27.74], [6.53, 0.35, 29.6], [1.5, 2.82, 29.89], [1.69, 6.9, 7.94], [6.76, 5.9, 7.41], [6.76, 9.56, 9.24], [1.69, 8.39, 9.26], [1.69, 7.16, 10.96], [0.0, 5.97, 10.94], [0.0, 4.78, 12.63], [1.69, 8.37, 12.63], [1.69, 7.17, 14.32], [0.0, 5.98, 14.32], [0.0, 4.78, 16.01], [1.69, 8.37, 16.01], [1.69, 7.17, 17.7], [0.0, 5.98, 17.7], [0.0, 9.56, 19.39], [1.69, 8.37, 19.39], [1.69, 7.17, 21.08], [0.0, 5.98, 21.08], [0.0, 4.78, 22.77], [1.69, 8.37, 22.77], [1.69, 7.17, 24.46], [0.0, 5.98, 24.46], [0.0, 4.73, 26.1], [1.7, 8.38, 26.18], [1.66, 7.11, 27.8], [6.74, 5.96, 27.69], [6.54, 5.17, 29.55], [1.57, 7.57, 29.87], [5.07, 2.12, 7.94], [3.38, 1.12, 7.41], [3.38, 4.78, 9.24], [5.07, 3.61, 9.26], [5.07, 2.38, 10.96], [3.38, 1.19, 10.94], [3.38, 0.0, 12.63], [5.07, 3.59, 12.63], [5.07, 2.39, 14.32], [3.38, 1.2, 14.32], [3.38, 0.0, 16.01], [5.07, 3.59, 16.01], [5.07, 2.39, 17.7], [3.38, 1.2, 17.7], [3.38, 4.78, 19.39], [5.07, 3.59, 19.39], [5.07, 2.39, 21.08], [3.38, 1.2, 21.08], [3.38, 0.0, 22.77], [5.07, 3.59, 22.77], [5.07, 2.39, 24.46], [3.38, 1.2, 24.46], [3.38, 0.01, 26.21], [5.06, 3.6, 26.09], [5.1, 2.4, 27.69], [3.44, 1.21, 27.98], [3.35, 0.53, 30.06], [5.36, 3.49, 29.38], [5.07, 6.9, 7.94], [3.38, 5.9, 7.41], [3.38, 9.56, 9.24], [5.07, 8.39, 9.26], [5.07, 7.16, 10.96], [3.38, 5.97, 10.94], [3.38, 4.78, 12.63], [5.07, 8.37, 12.63], [5.07, 7.17, 14.32], [3.38, 5.98, 14.32], [3.38, 4.78, 16.01], [5.07, 8.37, 16.01], [5.07, 7.17, 17.7], [3.38, 5.98, 17.7], [3.38, 9.56, 19.39], [5.07, 8.37, 19.39], [5.07, 7.17, 21.08], [3.38, 5.98, 21.08], [3.38, 4.78, 22.77], [5.07, 8.37, 22.77], [5.07, 7.17, 24.46], [3.38, 5.98, 24.46], [3.38, 4.77, 26.17], [5.06, 8.39, 26.09], [5.08, 7.17, 27.69], [3.39, 5.98, 27.88], [3.16, 5.14, 29.78], [5.33, 8.23, 29.39], [1.43, 2.67, 42.95], [5.94, 4.26, 42.99], [3.69, 3.47, 41.86], [1.44, 5.06, 41.87], [5.94, 4.26, 40.43], [1.44, 2.67, 40.46], [1.43, 5.06, 39.12], [3.69, 3.47, 39.12], [1.43, 2.67, 37.76], [5.94, 4.26, 37.76], [3.69, 3.47, 36.41], [1.44, 5.06, 36.41], [5.94, 4.26, 35.06], [1.43, 2.66, 35.08], [1.44, 5.07, 33.69], [3.68, 3.44, 33.7], [1.41, 2.68, 32.54], [5.93, 4.27, 32.45], [3.68, 3.56, 31.02], [1.42, 5.11, 30.92], [3.69, 5.86, 42.95], [1.44, 7.45, 42.99], [5.94, 6.65, 41.86], [3.69, 8.24, 41.87], [1.43, 7.45, 40.43], [3.69, 5.86, 40.46], [3.69, 8.25, 39.12], [5.94, 6.65, 39.12], [3.69, 5.86, 37.76], [1.43, 7.45, 37.76], [5.94, 6.65, 36.41], [3.69, 8.25, 36.41], [1.44, 7.45, 35.09], [3.69, 5.86, 35.06], [3.69, 8.26, 33.7], [5.94, 6.66, 33.73], [3.76, 5.83, 32.44], [1.41, 7.45, 32.45], [5.98, 6.62, 31.04], [3.64, 8.24, 31.03], [5.94, 9.04, 42.95], [3.69, 1.07, 42.99], [1.43, 0.28, 41.86], [5.94, 1.87, 41.87], [3.68, 1.08, 40.43], [5.94, 9.04, 40.46], [5.94, 1.87, 39.12], [1.44, 0.28, 39.12], [5.94, 9.04, 37.76], [3.69, 1.08, 37.76], [1.43, 0.28, 36.41], [5.94, 1.87, 36.41], [3.68, 1.07, 35.07], [5.95, 9.05, 35.06], [5.92, 1.85, 33.71], [1.45, 0.29, 33.68], [5.91, 9.05, 32.45], [3.74, 1.08, 32.19], [1.44, 0.27, 30.94], [6.07, 1.9, 31.03]], "relaxed_positions_A": [[1.69, 2.12, 7.94], [6.76, 1.12, 7.41], [6.76, 4.78, 9.24], [1.69, 3.61, 9.26], [1.69, 2.38, 10.96], [0.0, 1.19, 10.94], [0.0, 0.0, 12.63], [1.69, 3.59, 12.63], [1.69, 2.39, 14.32], [0.0, 1.2, 14.32], [0.0, 0.0, 16.01], [1.69, 3.59, 16.01], [1.69, 2.39, 17.7], [0.0, 1.2, 17.7], [0.0, 4.78, 19.39], [1.69, 3.59, 19.39], [1.69, 2.39, 21.08], [0.0, 1.2, 21.08], [0.0, 0.0, 22.77], [1.69, 3.59, 22.77], [1.69, 2.39, 24.46], [0.0, 1.2, 24.46], [0.0, 9.54, 26.12], [1.7, 3.58, 26.19], [1.68, 2.35, 27.87], [6.76, 1.18, 27.76], [6.55, 0.36, 29.63], [1.52, 2.93, 29.89], [1.69, 6.9, 7.94], [6.76, 5.9, 7.41], [6.76, 9.56, 9.24], [1.69, 8.39, 9.26], [1.69, 7.16, 10.96], [0.0, 5.97, 10.94], [0.0, 4.78, 12.63], [1.69, 8.37, 12.63], [1.69, 7.17, 14.32], [0.0, 5.98, 14.32], [0.0, 4.78, 16.01], [1.69, 8.37, 16.01], [1.69, 7.17, 17.7], [0.0, 5.98, 17.7], [0.0, 9.56, 19.39], [1.69, 8.37, 19.39], [1.69, 7.17, 21.08], [0.0, 5.98, 21.08], [0.0, 4.78, 22.77], [1.69, 8.37, 22.77], [1.69, 7.17, 24.46], [0.0, 5.98, 24.46], [-0.0, 4.74, 26.11], [1.7, 8.38, 26.18], [1.67, 7.12, 27.8], [6.74, 5.98, 27.72], [6.53, 5.18, 29.59], [1.65, 7.58, 29.86], [5.07, 2.12, 7.94], [3.38, 1.12, 7.41], [3.38, 4.78, 9.24], [5.07, 3.61, 9.26], [5.07, 2.38, 10.96], [3.38, 1.19, 10.94], [3.38, 0.0, 12.63], [5.07, 3.59, 12.63], [5.07, 2.39, 14.32], [3.38, 1.2, 14.32], [3.38, 0.0, 16.01], [5.07, 3.59, 16.01], [5.07, 2.39, 17.7], [3.38, 1.2, 17.7], [3.38, 4.78, 19.39], [5.07, 3.59, 19.39], [5.07, 2.39, 21.08], [3.38, 1.2, 21.08], [3.38, 0.0, 22.77], [5.07, 3.59, 22.77], [5.07, 2.39, 24.46], [3.38, 1.2, 24.46], [3.38, 0.01, 26.21], [5.06, 3.59, 26.1], [5.09, 2.39, 27.73], [3.41, 1.2, 27.99], [3.34, 0.52, 30.11], [5.37, 3.48, 29.42], [5.07, 6.9, 7.94], [3.38, 5.9, 7.41], [3.38, 9.56, 9.24], [5.07, 8.39, 9.26], [5.07, 7.16, 10.96], [3.38, 5.97, 10.94], [3.38, 4.78, 12.63], [5.07, 8.37, 12.63], [5.07, 7.17, 14.32], [3.38, 5.98, 14.32], [3.38, 4.78, 16.01], [5.07, 8.37, 16.01], [5.07, 7.17, 17.7], [3.38, 5.98, 17.7], [3.38, 9.56, 19.39], [5.07, 8.37, 19.39], [5.07, 7.17, 21.08], [3.38, 5.98, 21.08], [3.38, 4.78, 22.77], [5.07, 8.37, 22.77], [5.07, 7.17, 24.46], [3.38, 5.98, 24.46], [3.38, 4.77, 26.17], [5.05, 8.39, 26.1], [5.07, 7.18, 27.7], [3.4, 5.97, 27.88], [3.17, 5.15, 29.82], [5.36, 8.24, 29.42], [1.44, 2.67, 42.99], [5.95, 4.26, 43.03], [3.69, 3.47, 41.91], [1.44, 5.06, 41.91], [5.94, 4.27, 40.47], [1.44, 2.67, 40.5], [1.44, 5.06, 39.16], [3.69, 3.47, 39.16], [1.44, 2.67, 37.81], [5.95, 4.27, 37.81], [3.69, 3.47, 36.46], [1.44, 5.06, 36.46], [5.95, 4.26, 35.1], [1.44, 2.68, 35.12], [1.45, 5.07, 33.74], [3.69, 3.44, 33.76], [1.44, 2.68, 32.54], [5.94, 4.27, 32.5], [3.68, 3.6, 31.07], [1.43, 5.18, 30.93], [3.69, 5.86, 42.99], [1.44, 7.45, 43.03], [5.94, 6.66, 41.91], [3.69, 8.25, 41.91], [1.44, 7.46, 40.47], [3.69, 5.86, 40.5], [3.69, 8.25, 39.16], [5.95, 6.66, 39.16], [3.69, 5.86, 37.81], [1.44, 7.45, 37.81], [5.95, 6.66, 36.46], [3.69, 8.25, 36.46], [1.45, 7.46, 35.12], [3.7, 5.86, 35.11], [3.7, 8.27, 33.75], [5.95, 6.65, 33.79], [3.76, 5.84, 32.48], [1.41, 7.46, 32.47], [5.92, 6.61, 31.09], [3.67, 8.22, 31.07], [5.95, 9.05, 42.99], [3.69, 1.08, 43.03], [1.44, 0.28, 41.91], [5.95, 1.87, 41.91], [3.69, 1.08, 40.47], [5.95, 9.05, 40.5], [5.95, 1.88, 39.16], [1.44, 0.28, 39.16], [5.95, 9.05, 37.81], [3.69, 1.08, 37.81], [1.44, 0.28, 36.46], [5.95, 1.88, 36.46], [3.69, 1.08, 35.12], [5.95, 9.05, 35.12], [5.93, 1.86, 33.76], [1.45, 0.3, 33.73], [5.93, 9.05, 32.54], [3.75, 1.08, 32.22], [1.44, 0.22, 30.96], [6.12, 1.9, 31.07]], "largest_force_eV_per_A": 0.026}, "notes_on_the_results": {"warnings": ["Alone, the slab of BAs has states deep in its gap, as a face that isn't fully reconstructed does. Its bare levels, the dipole and the work may therefore be far from a real surface's, and so may the line-up where the crystals hardly bond.", "The crystals have begun to react or mix, and the values include that. These atoms have lost at least half of their shortest bonds to their own crystal, and are bonded to the other: 2 As of BAs (from B to Ir) and 2 B of BAs (from As to Ir)."]}, "run_times": ["structure search with the learned potential PET-MAD and D3 (172 atoms): 583 s on 16 vCPUs (AMD EPYC).", "r²SCAN+rVV10 potentials and edges of a bulk crystal in our DFT code (2 atoms): 4 s on 16 vCPUs (AMD EPYC).", "HSE06 band edges of a bulk crystal in our DFT code (2 atoms): 8 s on 16 vCPUs (Intel Xeon).", "r²SCAN+rVV10 relaxation of a slab in our DFT code, 5 runs (60 to 172 atoms): 74 to 1,332 s each on 16 vCPUs (Intel Xeon).", "r²SCAN+rVV10 single point of a slab in our DFT code, 2 runs (172 atoms): 411 to 430 s each on 60 vCPUs (AMD EPYC).", "r²SCAN+rVV10 single point of a slab in our DFT code, 3 runs (60 to 112 atoms): 122 to 374 s each on 16 vCPUs (Intel Xeon)."]}